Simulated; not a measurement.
{"formula": "CaV2O2F8", "space_group": "C2/m", "property": "phonon spectrum", "method": {"name": "harmonic phonons by finite displacements in r²SCAN+rVV10", "program": "Our DFT code for the forces and phonopy 4.13 for the interpolation, with our own scripts for the force constants and sums", "known_error": "In our tests of r²SCAN, 11 of 136 crystals with a measured structure had an imaginary mode, and in 7 crystals whose lowest mode was at 20i to 73i cm⁻¹, VASP's lay within 9 cm⁻¹ of it."}, "notes": ["The force constants are from frozen waves at 6 distinct wavevectors, on a superlattice that is at least 10 Å across.", "The LO–TO splitting is from Born charges and ε∞ found by perturbation theory in our DFT code with r²SCAN.", "The optical frequencies at Γ are without the shift of the longitudinal modes.", "The zone's boundary is listed only where a wave doubles the cell.", "The dispersion's lines are in the reciprocal axes of the conventional cell, and run from Γ up to the wave that doubles the primitive cell. A point with * is interpolated, which is least sure for the lowest branches, and can make a real mode imaginary. At ζ = 0 the longitudinal modes have their shift for that direction.", "A negative frequency is an imaginary one.", "Wavevectors q are in the reciprocal axes of the conventional cell.", "The remaining notes are on the crystal's structure and ground state.", "In our tests on thirteen oxides of pentavalent V, the gap in r²SCAN was from 13% narrower than the measured one to 30% wider, and more often wider."], "caution": "Some of these results are doubtful; see the notes after them.", "structure": {"cell": {"a": 7.203, "b": 7.286, "c": 7.346, "beta": 114.72}, "sites": [["Ca", "2a", 0, 0, 0], ["V", "4i", 0.3471, 0, 0.7496], ["O", "4i", 0.3286, 0, 0.5317], ["F", "4i", 0.0877, 0, 0.7233], ["F", "4i", 0.3722, 0, 0.0897], ["F", "8j", 0.1428, 0.2565, 0.1939]], "relaxed_in": "r²SCAN+rVV10", "starting_structure": "a guess, made by putting other elements into another crystal's structure, and relaxing or resizing it with learned potentials"}, "values": {"has_imaginary_modes": true, "most_imaginary_frequency_cm-1": -48, "most_imaginary_at": "Γ", "highest_frequency_cm-1": 1146, "optical_frequencies_at_gamma_cm-1": [-48, 50, 91, 100, 143, 144, 147, 151, 171, 198, 200, 217, 222, 222, 245, 262, 264, 292, 300, 334, 338, 342, 344, 346, 350, 358, 457, 464, 599, 607, 610, 619, 655, 660, 1112, 1129], "highest_longitudinal_frequency_at_gamma_cm-1": 1146, "frequencies_at_zone_boundary_cm-1": {"q = (0, 0, 1/2)": [-44, 24, 41, 51, 62, 80, 106, 121, 139, 148, 162, 193, 193, 204, 209, 218, 223, 242, 248, 277, 295, 320, 331, 338, 342, 347, 348, 361, 363, 458, 465, 604, 605, 623, 635, 656, 665, 1129, 1143], "q = (1/2, 1/2, 1/2)": [44, 62, 65, 75, 92, 101, 131, 135, 144, 153, 160, 180, 191, 194, 213, 217, 246, 252, 266, 273, 280, 304, 331, 336, 336, 342, 347, 356, 358, 481, 482, 583, 591, 628, 637, 656, 717, 1121, 1127], "q = (1/2, 1/2, 0)": [46, 69, 72, 91, 98, 101, 132, 134, 146, 153, 160, 164, 179, 197, 219, 220, 245, 249, 264, 274, 278, 305, 335, 337, 340, 342, 344, 356, 356, 480, 482, 580, 597, 612, 638, 680, 726, 1108, 1130], "q = (1, 0, 1/2)": [66, 75, 90, 109, 111, 138, 143, 147, 147, 148, 156, 166, 185, 191, 202, 212, 244, 247, 255, 262, 289, 299, 316, 333, 336, 340, 349, 354, 360, 499, 528, 604, 617, 620, 640, 654, 660, 1120, 1121], "q = (1, 0, 0)": [67, 79, 82, 105, 123, 131, 143, 147, 150, 151, 155, 167, 176, 191, 203, 213, 237, 244, 247, 282, 291, 299, 317, 334, 337, 338, 341, 348, 370, 504, 526, 601, 610, 625, 648, 655, 655, 1111, 1126]}, "dispersion_cm-1": {"(ζ, 0, 0)": {"ζ = 0": [-48, 0, 0, 0, 50, 91, 100, 144, 147, 151, 153, 191, 200, 203, 217, 222, 245, 248, 262, 277, 292, 300, 334, 339, 342, 344, 346, 350, 358, 460, 464, 607, 610, 619, 636, 660, 725, 1112, 1129], "ζ = 1/2*": [61, 64, 75, 95, 101, 108, 111, 139, 141, 153, 157, 163, 176, 206, 219, 222, 241, 245, 256, 273, 293, 295, 329, 340, 341, 341, 346, 348, 365, 476, 488, 595, 607, 631, 635, 670, 694, 1108, 1131], "ζ = 1": [67, 79, 82, 105, 123, 131, 143, 147, 150, 151, 155, 167, 176, 191, 203, 213, 237, 244, 247, 282, 291, 299, 317, 334, 337, 338, 341, 348, 370, 504, 526, 601, 610, 625, 648, 655, 655, 1111, 1126]}, "(0, ζ, 0)": {"ζ = 0": [-48, 0, 0, 0, 50, 91, 100, 143, 147, 150, 151, 171, 198, 200, 217, 222, 245, 262, 264, 278, 299, 300, 334, 338, 342, 345, 346, 350, 359, 457, 464, 599, 607, 610, 655, 660, 749, 1112, 1129], "ζ = 1/2*": [42, 58, 72, 84, 90, 109, 115, 138, 148, 154, 158, 174, 178, 190, 213, 231, 241, 251, 255, 274, 292, 296, 333, 333, 340, 343, 347, 348, 357, 481, 488, 598, 607, 611, 655, 656, 719, 1111, 1127], "ζ = 1": [67, 79, 82, 105, 123, 131, 143, 147, 150, 151, 155, 167, 176, 191, 203, 213, 237, 244, 247, 282, 291, 299, 317, 334, 337, 338, 341, 348, 370, 504, 526, 601, 610, 625, 648, 655, 655, 1111, 1126]}, "(0, 0, ζ)": {"ζ = 0": [-48, 0, 0, 0, 50, 91, 100, 144, 144, 147, 151, 177, 198, 200, 217, 222, 222, 245, 262, 270, 292, 329, 334, 342, 344, 346, 350, 352, 358, 458, 464, 607, 610, 619, 630, 659, 660, 1129, 1144], "ζ = 1/4*": [-46, 18, 27, 40, 50, 92, 96, 133, 141, 148, 158, 183, 194, 202, 215, 220, 223, 244, 254, 274, 293, 323, 333, 340, 343, 346, 349, 358, 361, 458, 465, 605, 607, 621, 632, 656, 664, 1129, 1143], "ζ = 1/2": [-44, 24, 41, 51, 62, 80, 106, 121, 139, 148, 162, 193, 193, 204, 209, 218, 223, 242, 248, 277, 295, 320, 331, 338, 342, 347, 348, 361, 363, 458, 465, 604, 605, 623, 635, 656, 665, 1129, 1143]}}, "density_of_states": {"bin_width_cm-1": 100, "percent_of_modes": [12, 23, 20, 19, 5, 3, 12, 1, 0, 0, 0, 5], "percent_imaginary": 0.4}, "mean_frequency_cm-1": null, "zero_point_energy_meV_per_atom": null, "vibrational_entropy_J_per_K_mol_atoms": null, "isochoric_heat_capacity_J_per_K_mol_atoms": null}, "ground_state": {"method": "r²SCAN+rVV10", "program": "our DFT code", "energy_above_hull_meV_per_atom": 0, "magnetic_order": "none"}, "notes_on_the_results": {"notes": ["There are imaginary modes at 2 of the 6 wavevectors that were calculated. The lowest calculated mode is 48i cm⁻¹ at Γ. It has 91% of its kinetic energy on F. F moves furthest. So the crystal would distort at 0 K, unless zero-point motion prevents it. Heat can make such a structure stable, which harmonic phonons can't show.", "The sums over the modes don't count as values, since they need every mode to be real. With every imaginary mode, which is 0.4% of all, taken as a real one of the same size, the sums over the zone give a mean frequency of 339 cm⁻¹, a zero-point energy of 63.0 meV per atom, and at 298 K an entropy of 23.0 and a heat capacity of 19.6 J/(K·mol of atoms). The lowest gap in the spectrum runs from 370 to 457 cm⁻¹."]}, "run_times": {"this_property": ["Our DFT code, r²SCAN+rVV10 single point, 27 runs (13 atoms, 72 k-points): 12 to 21 s each on 4 vCPUs (AMD EPYC), summing to 7.5 min.", "Our DFT code, r²SCAN+rVV10 single point, 81 runs (26 atoms, 36 k-points): 7 to 17 s each on 16 vCPUs, summing to 15 min.", "Our DFT code, r²SCAN DFPT permittivity and Born charges with their ground state (13 atoms, 75 k-points, further k-points of its own for the field's response): 14 s on 16 vCPUs (AMD EPYC).", "phonopy, phonon spectrum and thermal properties from given force constants (13 atoms): 5 s on 4 vCPUs (AMD EPYC).", "phonopy, phonon density of states from given force constants (13 atoms): 2 s on 4 vCPUs (AMD EPYC).", "phonopy, phonon dispersion from given force constants (13 atoms): 1 s on 4 vCPUs (AMD EPYC).", "Together these used 4.6 vCPU-hours."]}}